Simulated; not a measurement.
{"series": "Local modes of v_Si–H_i in SiGe, ordered as zinc blende (the real alloy is random), by charge", "what_changes": "the charge", "about": "These values are gathered from the members' own records, and the series may have further members that aren't given here. A pair of members is compared in the methods that have both. The methods disagree on it if two put it in opposite orders, each by more than any stated margin, and it's otherwise too close to tell if one is within that margin. Signs are counted likewise. A percentage is null where the mean size is within the margin. Agreement between methods doesn't show that they're right.", "quantities": [{"quantity": "the harmonic wavenumber of the highest local vibrational mode of the defect's light atoms and their neighbours, in cm⁻¹", "methods_and_checks": ["Plane-wave PAW DFT in VASP, by finite displacements, in cells of 64 to 224 sites. Each method relaxes the defect itself, on one fixed lattice. A mode counts as local only outside the host's phonon bands, so a defect with none may still vibrate faster than one whose mode lies in a gap between them. Another method's value is for the mode that is highest in r²SCAN, though it may not be that method's own highest. It's r²SCAN's value times their ratio, which may be from a smaller cell or fewer k-points. A small v is a vacancy. For modes of H, r²SCAN passed a check against 43 measured lines, mostly stretches, in Si, Ge, III–V and II–VI compounds and oxides. Taking the anharmonic fundamental where one is given, it was 3.3% off on average and 12% at worst, and its changes between defects in one host were 15% off, with the right sign in all 61 that were over 3%. Ten of those stretches have only a harmonic value, which was 5% too high on average. With the same anharmonic shifts, HSE06 was about 4% off (mostly too high), PBEsol 6% (mostly too low) and RPBE 3%."], "members": [{"member": "-1", "note": "In r²SCAN it lies 391% above the host's phonon bands. The light atom with the largest share is H (99%), which is nearest to Ge at 1.53 Å. Its spin is undecided.", "r²SCAN": 2041.0, "HSE06": 2054.0, "PBEsol": 1851.0, "RPBE": 1961.0}, {"member": "0", "note": "In r²SCAN it lies 393% above the host's phonon bands. The light atom with the largest share is H (99%), which is nearest to Ge at 1.53 Å. A small gap between its levels may soften it.", "r²SCAN": 2051.0, "HSE06": 2060.0, "PBEsol": 1899.0, "RPBE": 1961.0}, {"member": "+1", "note": "In r²SCAN it lies 378% above the host's phonon bands. The light atom with the largest share is H (99%), which is nearest to Ge at 1.54 Å. A small gap between its levels may soften it.", "r²SCAN": 1987.0, "HSE06": 1998.0, "PBEsol": 1861.0, "RPBE": 1907.0}], "agreement": {"margin": 10.0, "all methods": {"on_each_member's_sign": {"agree": 3, "disagree": 0}, "on_each_pair's_order": {"agree": 1, "disagree": 0, "too_close_to_tell": 2}}, "HSE06 against r²SCAN": {"on_each_member's_sign": {"agree": 3, "disagree": 0}, "on_each_pair's_order": {"agree": 2, "disagree": 0, "too_close_to_tell": 1}, "mean_difference": 11.0, "mean_absolute_difference_as_percent_of_the_mean_size": 0.5, "mean_absolute_difference_in_changes_between_members_as_percent_of_their_mean_size": 6.2}, "PBEsol against r²SCAN": {"on_each_member's_sign": {"agree": 3, "disagree": 0}, "on_each_pair's_order": {"agree": 1, "disagree": 0, "too_close_to_tell": 2}, "mean_difference": -156.0, "mean_absolute_difference_as_percent_of_the_mean_size": 7.7, "mean_absolute_difference_in_changes_between_members_as_percent_of_their_mean_size": 100.0}, "RPBE against r²SCAN": {"on_each_member's_sign": {"agree": 3, "disagree": 0}, "on_each_pair's_order": {"agree": 2, "disagree": 0, "too_close_to_tell": 1}, "mean_difference": -83.3, "mean_absolute_difference_as_percent_of_the_mean_size": 4.1, "mean_absolute_difference_in_changes_between_members_as_percent_of_their_mean_size": 15.6}}}]}